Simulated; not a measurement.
{"formula": "Sc3Ta3Ru10B4", "space_group": "Amm2", "property": "Bader charges", "method": {"name": "r²SCAN, with Bader's analysis of the density", "program": "our DFT code", "known_error": "In our tests on over 100 crystals, our DFT code's and VASP's mean charges of an element differed by 0.01 e in the median, and by about 0.3 e at most, in perchlorates, where our DFT code's match a calculation with all the electrons."}, "notes": ["Sites are numbered by element in the order of the structure's list, and are given only where an element's atoms differ by 0.05 e or more.", "A Bader charge is not an oxidation state: in a salt it's usually smaller, and in an alloy it also counts how the atoms share the space.", "Our own script averages the atoms' charges, and gives any maximum of the density on a bond between two like atoms of a non-metal or metalloid to those atoms.", "Electrons between the atoms, as in an electride, count as an atom's unless the density has a maximum there.", "The values leave out spin–orbit coupling."], "structure": {"cell": {"a": 3.054, "b": 13.292, "c": 13.306}, "sites": [["Sc", "2a", 0, 0, 0], ["Sc", "4d", 0, 0.1747, 0.3242], ["Ta", "2a", 0, 0, 0.6503], ["Ta", "4d", 0, 0.2479, 0.0734], ["Ru", "2b", 0.5, 0, 0.3271], ["Ru", "2b", 0.5, 0, 0.8196], ["Ru", "4e", 0.5, 0.1025, 0.5081], ["Ru", "4e", 0.5, 0.1055, 0.1485], ["Ru", "4e", 0.5, 0.1727, 0.7153], ["Ru", "4e", 0.5, 0.1765, 0.9287], ["B", "2a", 0, 0, 0.2047], ["B", "2a", 0, 0, 0.4454], ["B", "4d", 0, 0.1224, 0.8237]], "relaxed_in": "r²SCAN", "starting_structure": "a guess, made by putting other elements into another crystal's structure, and relaxing or resizing it with learned potentials"}, "values": {"mean_charges_e": {"Sc": 1.61, "Ta": 1.32, "Ru": -0.75, "B": -0.32}, "charges_of_unlike_sites_e": {"Ta1": 1.53, "Ta2": 1.22, "Ru1": -0.52, "Ru2": -0.51, "Ru3": -0.78, "Ru4": -0.85, "Ru5": -0.77, "Ru6": -0.86}, "mean_basin_volumes_Å3": {"Sc": 9.9, "Ta": 12.9, "Ru": 17.0, "B": 7.9}}, "ground_state": {"method": "r²SCAN", "program": "our DFT code", "energy_above_hull_meV_per_atom": 3, "magnetic_order": "none"}, "run_times": {"this_property": ["Our DFT code, r²SCAN single point with Bader charges (20 atoms, 324 k-points): 81 s on 16 vCPUs (Intel Xeon)."]}}